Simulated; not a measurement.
{"formula": "Ti3Te", "space_group": "I-4", "property": "plasma frequency and Fermi velocity", "method": {"name": "r²SCAN", "program": "The DFT code and BoltzTraP2 26.3.1", "known_error": "In our tests on 28 metals, its plasma frequencies missed the measured ones by 13% in the median and were mostly too high, most of all in the magnets Fe and FeSn, at 1.7 and 2.6 times the measured."}, "notes": ["BoltzTraP2 interpolated the bands from 112 irreducible k-points. The sums over the Fermi surface are at 300 K, without spin–orbit coupling. The plasma frequency is Drude's, unscreened. All electrons are taken to have one mean free path λ, which isn't calculated. Correlations that make electrons heavier are left out.", "These are the figures of the magnetic order that is given, and can change much with that order."], "caution": "The crystal's structure or ground state is in some doubt; see the notes after the results.", "values": {"plasma_frequency_eV": 1.38, "rms_fermi_velocity_1e5_m_per_s": 1.41, "resistivity_times_mean_free_path_1e-16_ohm_m2": 40.5, "lowest_plasma_frequency_eV": 1.36, "highest_plasma_frequency_eV": 1.43, "resistivity_times_mean_free_path_along_best_axis_1e-16_ohm_m2": 40.3, "resistivity_times_mean_free_path_along_worst_axis_1e-16_ohm_m2": 41.0, "spin_polarisation_of_current_percent": 0}, "structure": {"cell": {"a": 10.48, "c": 5.353}, "sites": [["Ti", "8g", 0.0132, 0.1478, 0.235], ["Ti", "8g", 0.083, 0.5991, 0.0559], ["Ti", "8g", 0.1924, 0.7152, 0.4705], ["Te", "8g", 0.0238, 0.2147, 0.734]], "relaxed_in": "r²SCAN", "starting_structure": "a guess, made by putting other elements into another crystal's structure, and relaxing or resizing it with learned potentials"}, "ground_state": {"method": "r²SCAN", "program": "dft", "energy_above_hull_meV_per_atom": 24, "magnetic_order": "ferromagnetic", "kind_of_order_is_decided_in_this_method": false}, "notes_on_the_results": {"notes": ["The plasma frequency is 1.36 eV in the ab plane and 1.43 along c, with a root mean square of 1.38.", "The resistivity times λ is 40.3 × 10⁻¹⁶ Ω m² in the ab plane and 41.0 along c, with a harmonic mean of 40.5.", "The mean plasma frequency is 0.98 eV for the majority spin and 0.98 eV for the minority spin, which add in squares. In these sums the two spins have 0.29 and 0.39 states per eV and atom, with root-mean-square velocities of 1.53 and 1.31 × 10⁵ m/s. With one relaxation time, the current's spin polarisation is 0%.", "The remaining notes are on the crystal's structure and ground state.", "The magnetic order is undecided, since the lowest states are too close to rank with confidence. DFT often gives a metal weak moments that the real one lacks, so this one's may not be real."]}, "run_times": {"this_property": ["r²SCAN single point with band energies, 3 runs (16 atoms, 320 k-points, spin-polarised): from 62 s (bands at 50 k-points) to 2.5 min (bands at 320 k-points) on 16 vCPUs (AMD EPYC), summing to 4.9 min.", "BoltzTraP2, band interpolation and Boltzmann transport, 2 runs (16 atoms, 18 bands): 6 s (112 irreducible k-points) and 7 s (50 irreducible k-points) on 4 vCPUs (AMD EPYC).", "Together these used 79 vCPU-minutes."]}}